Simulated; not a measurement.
{"material": "Fm-3m NbN(100) on C2/m Lu₂Si₂O₇(110)", "family": "metals on semiconductors and insulators", "design": {"substrate": "Lu2Si2O7", "film": "NbN", "fit": 1}, "method": "One abrupt interface between two stoichiometric slabs in vacuum, at 0 K, with the film strained to the substrate. Indices are on the axes of each space group's standard setting. Each crystal was relaxed beforehand in r²SCAN+rVV10 in VASP. The learned potential PET-MAD ranked its faces and endings, and with D3 chose the arrangement, and but for magnetic metals and some other magnets set the film's thinning and inner displacements and each slab's far face, which DFT holds as they are. r²SCAN+rVV10 in our DFT code (PAW, 480 eV, dipole correction) relaxed up to 6 Å on each side of the interface, and the same atoms of each slab alone, for up to three pairs of endings. The values are those of the pair with the highest work of separation less the cost of its two cuts, which is the potential's less what the bare slabs gain in DFT. Band edges are those of the unstrained bulk crystals in HSE06, plus any spin–orbit shift from r²SCAN in VASP, lined up by the atoms' potentials in each slab's middle, and followed to the interface along any field there.", "check_against_measurements": {"summary": "The barriers were compared with published measurements on 249 pairs, whatever face was measured and with a pair's two barriers related by its measured gap, and were 0.45 eV off for electrons and 0.53 for holes (root mean square), with the largest misses on wide gaps. Their differences between two substrates under one metal beat predicting none, though for electrons only narrowly without the gaps of over 5 eV, but those between two metals on one substrate didn't: they were 0.44 eV off against 0.38, though 70% of those measured at 0.2 eV or more had the right sign. The works were compared with those of 62 pairs, mostly from liquid drops on ceramics or glass and then raised by 28% (the median by which the solid metals' calculated surface energies exceed their liquids' measured surface tensions), and were 0.76 J/m² too high on average, most of all on nitrides, SiC and diamond, and their differences were worse than predicting none (1.04 against 0.54 J/m²). The dipole is unchecked. Where two metals' barriers were calculated to differ by 0.65 eV or more, the measured difference was typically a third of that, so a ranking of metals is the calculation's, and may not hold in real contacts. The 25 electron barriers that were calculated at 0.6 eV or less, with 1.5 eV or more for holes, were 0.5 eV too low on average. About a fifth of the library was added after this comparison: most of its magnets, ordered alloys and semimetals, every crystal of over 24 atoms, and those with Pr, Nd or a noble gas. Eleven electron barriers with those metals, seven of them Cr's, were then 0.77 eV off, or 0.43 without Cr on BN, which was 2.2 eV too low. Three more were stopped unfinished.", "properties": {"electron barrier": {"bar": "missed, with an error in a change of substrate of 0.63 eV, against a bar of 0.40 and 1.31 for predicting no change", "least_change_taken_as_resolved": "0.65 eV"}, "hole barrier": {"bar": "missed, with an error in a change of substrate of 0.80 eV, against a bar of 0.40 and 1.71 for predicting no change", "least_change_taken_as_resolved": "0.8 eV"}}, "failed": {"a barrier's change between two metals on one substrate": "an error of 0.44 eV, against a bar of 0.40 and 0.38 for predicting no change", "work of separation": "an error in a change of 1.04 J/m², against a bar of 0.45 and 0.54 for predicting no change"}}, "known_limit": "Against measurements of liquid metals on crystals with a gap, this method's works of separation did worse than predicting no change. They are those of ideal, clean faces, and can be many times the measured ones, above all on diamond, SiC and nitrides. Where our DFT code holds a lanthanide's 4f shell in the core, it uses pslibrary's PAW files with an added f projector. That projector was set by agreement with VASP, so a repeat in VASP isn't wholly independent.", "warnings": ["The 4f electrons of Lu are held in the core, as for a trivalent atom, by pslibrary's PAW files with an added f projector that was set by agreement with VASP.", "Nothing tests how far the two crystals would react in time, or whether this interface could be grown. Other faces, endings or oxygen contents can give very different values."], "caution": "Some of these results are doubtful; see the notes after them.", "substrate": {"formula": "Lu2Si2O7", "space_group": "C2/m", "lattice_lengths_A": [6.701, 8.735, 4.699], "face": "(110)", "cells_in_the_ending": 1, "outer_planes_before_relaxing": "O₂, Lu at 0.4 Å, Si at 0.9 Å, O at 1.6 Å", "on_the_relaxed_bare_face": "each element's outermost atom lies at a depth of 0.0 Å for O, 0.6 Å for Lu and 0.9 Å for Si", "hse06_gap_eV": 6.72, "r2scan_rvv10_gap_without_spin_orbit_coupling_eV": 5.47, "spin_orbit_coupling_included": true, "bare_ionisation_energy_eV": 8.27, "bare_electron_affinity_eV": 1.55}, "film": {"formula": "NbN", "space_group": "Fm-3m", "lattice_lengths_A": [4.404, 4.404, 4.404], "face": "(100)", "cells_in_the_ending": 1, "outer_planes_before_relaxing": "NbN, NbN at 2.2 Å", "on_the_relaxed_bare_face": "each element's outermost atom lies at a depth of 0.0 Å for N and 0.4 Å for Nb", "note": "The lattice lengths are the unstrained crystal's, and the bare levels the strained film's.", "bare_work_function_eV": 3.06}, "fit": "8 cells of NbN(100) on 3 of Lu₂Si₂O₇(110), with [01-3] along [1-12], in 77.0 Å² and 228 atoms; the film is strained by +2.3% and −3.0% in the plane and +0.4% along its normal", "values": {"electron_barrier_eV": 1.88, "hole_barrier_eV": 4.84, "work_of_separation_J_per_m2": 1.25, "shortest_distance_across_A": 2.15, "interface_dipole_eV": -0.37}, "standard_errors": {}, "definitions": {"electron_barrier_eV": "The substrate's conduction edge less the Fermi level.", "hole_barrier_eV": "The Fermi level less the substrate's valence edge.", "work_of_separation_J_per_m2": "The energy to part the interface into two relaxed slabs, with the film still strained.", "shortest_distance_across_A": "The shortest distance between an atom of the substrate and one of the film.", "interface_dipole_eV": "How far joining raises the film's levels against the substrate's, from where a common vacuum level puts them."}, "search": ["the learned potential PET-MAD, with D3's dispersion, relaxed 32 placings, and has a work of separation of 1.19 J/m² for this one", "Lu₂Si₂O₇ ends, before relaxing and in one cell of its face, in O₂, Lu at 0.4 Å, Si at 0.9 Å, O at 1.6 Å", "NbN ends, before relaxing and in one cell of its face, in NbN, NbN at 2.2 Å"], "other_endings": [], "bonding": "shortest distance across 2.15 Å (Nb–O, the film's atom first); contacts within 1.17 times their covalent radii and 0.7 Å of both atoms' shortest: Nb–O 7.8 per nm² at 2.15–2.48 Å, N–Lu 3.9 per nm² at 2.35–2.69 Å, Nb–Lu 1.3 per nm² at 3.08 Å", "structure": {"cell_A": [[3.995, 5.46, 0.0], [-10.103, 5.46, 0.0], [0.0, 0.0, 48.0]], "symbols": "O O Lu Si O O O Si Lu O O O O Lu Si O O O Si Lu O O O O Lu Si O O O Si Lu O O O O Lu Si O O O Si Lu O O O O Lu Si O O O Si Lu O O O O Lu Si O O O Si Lu O O O O Lu Si O O O Si Lu O O O O Lu Si O O O Si Lu O O O O Lu Si O O O Si Lu O O O O Lu Si O O O Si Lu O O O O Lu Si O O O Si Lu O O O O Lu Si O O O Si Lu O O Nb N Nb N Nb N Nb N Nb N Nb N Nb N Nb N Nb N Nb N Nb N Nb N Nb N Nb N Nb N Nb N Nb N Nb N Nb N Nb N Nb N Nb N Nb N Nb N Nb N Nb N Nb N Nb N Nb N Nb N Nb N Nb N Nb N Nb N Nb N Nb N Nb N Nb N Nb N Nb N Nb N Nb N Nb N Nb N Nb N Nb N Nb N Nb N", "substrate_atoms": 132, "positions_from_the_learned_potential_A": [[-2.65, 5.82, 7.62], [-5.8, 8.14, 7.37], [-4.3, 9.46, 8.03], [-1.94, 7.11, 8.28], [-3.06, 8.09, 9.04], [-0.98, 6.58, 9.53], [-4.99, 9.81, 9.98], [-5.16, 5.54, 10.67], [-3.55, 8.45, 11.13], [-6.41, 4.87, 11.46], [-4.26, 6.46, 11.66], [-2.12, 7.72, 12.74], [-4.69, 9.38, 12.76], [-2.82, 5.71, 13.18], [-5.19, 3.27, 13.63], [-6.12, 4.41, 14.35], [-5.17, 7.86, 14.79], [-3.51, 5.86, 15.23], [-4.44, 6.99, 15.95], [-6.81, 4.55, 16.4], [-0.95, 6.34, 16.82], [-3.51, 8.0, 16.84], [-5.41, 3.79, 17.99], [-7.98, 5.45, 18.01], [-2.11, 7.24, 18.42], [-5.19, 10.26, 18.87], [-5.41, 5.93, 19.59], [-4.46, 9.39, 20.03], [-2.81, 7.39, 20.47], [-3.73, 8.52, 21.19], [-1.41, 6.08, 21.64], [-4.94, 7.87, 22.06], [-6.8, 4.07, 22.08], [-9.38, 5.3, 23.04], [-2.59, 7.07, 23.24], [-5.4, 3.36, 23.69], [-3.7, 6.27, 24.1], [-4.73, 7.24, 24.9], [-8.12, 4.83, 25.07], [-5.88, 3.82, 25.93], [-7.34, 4.41, 26.45], [-5.76, 7.45, 26.76], [-4.1, 8.67, 27.24], [-1.0, 6.14, 27.12], [-7.35, 5.82, 7.62], [-0.39, 2.68, 7.37], [1.1, 4.0, 8.03], [-6.64, 7.11, 8.28], [-7.76, 8.09, 9.04], [-5.68, 6.58, 9.53], [0.41, 4.35, 9.98], [-9.86, 5.54, 10.67], [1.86, 2.99, 11.13], [2.99, 4.87, 11.46], [-8.96, 6.46, 11.66], [-6.82, 7.72, 12.74], [0.72, 3.92, 12.76], [-7.52, 5.71, 13.18], [-5.89, 8.73, 13.63], [-6.82, 9.87, 14.35], [0.24, 2.4, 14.79], [-8.21, 5.86, 15.23], [0.96, 1.53, 15.95], [2.59, 4.55, 16.4], [-5.65, 6.34, 16.82], [-8.21, 8.0, 16.84], [-6.12, 9.25, 17.99], [1.42, 5.45, 18.01], [-6.81, 7.24, 18.42], [0.21, 4.8, 18.87], [-0.01, 0.48, 19.59], [0.94, 3.93, 20.03], [-7.51, 7.39, 20.47], [1.67, 3.06, 21.19], [-6.11, 6.08, 21.64], [0.46, 2.41, 22.06], [2.6, 4.07, 22.08], [-0.02, 5.37, 23.38], [-7.21, 6.84, 23.45], [-6.04, 8.78, 23.64], [-8.51, 6.14, 24.11], [0.69, 1.78, 24.91], [1.6, 5.54, 25.46], [-6.87, 8.87, 25.64], [2.38, 4.54, 26.47], [0.03, 2.04, 26.97], [1.34, 3.67, 27.35], [-7.15, 5.84, 27.24], [2.05, 5.82, 7.62], [-1.1, 8.14, 7.37], [-3.6, 4.0, 8.03], [-1.24, 1.65, 8.28], [-2.35, 2.63, 9.04], [-0.28, 1.12, 9.53], [-4.29, 4.35, 9.98], [-0.46, 5.54, 10.67], [-2.84, 2.99, 11.13], [-1.71, 4.87, 11.46], [0.44, 6.46, 11.66], [-1.42, 2.26, 12.74], [-3.98, 3.92, 12.76], [1.88, 5.71, 13.18], [-0.49, 3.27, 13.63], [-1.42, 4.41, 14.35], [-0.47, 7.86, 14.79], [1.19, 5.86, 15.23], [0.26, 6.99, 15.95], [-2.11, 4.55, 16.4], [-0.24, 0.88, 16.82], [-2.81, 2.54, 16.84], [-0.71, 3.79, 17.99], [-3.28, 5.45, 18.01], [-1.41, 1.78, 18.42], [-4.49, 4.8, 18.87], [-0.71, 5.93, 19.59], [-3.76, 3.93, 20.03], [-2.1, 1.93, 20.47], [-3.03, 3.06, 21.19], [-0.7, 0.62, 21.64], [-4.24, 2.41, 22.06], [-2.1, 4.07, 22.08], [-4.59, 5.28, 23.17], [-1.83, 1.48, 23.35], [-0.7, 3.31, 23.73], [0.93, 6.38, 24.22], [-3.85, 2.2, 24.87], [-2.74, 5.39, 25.07], [-1.16, 3.6, 25.95], [-1.93, 4.98, 26.44], [-4.29, 2.73, 26.93], [-3.18, 4.59, 27.4], [3.48, 5.39, 27.29], [-5.22, 5.57, 40.35], [-5.84, 3.52, 40.63], [-5.84, 3.52, 38.43], [-5.23, 5.56, 38.23], [-5.23, 5.57, 36.07], [-5.85, 3.52, 36.07], [-6.11, 3.7, 33.93], [-5.18, 5.63, 33.85], [-5.48, 5.67, 31.62], [-5.85, 3.53, 31.76], [-6.06, 3.66, 29.68], [-5.27, 5.68, 29.42], [-6.75, 8.3, 40.35], [-7.36, 6.25, 40.63], [-7.37, 6.25, 38.43], [-6.76, 8.29, 38.23], [-6.76, 8.3, 36.07], [-7.38, 6.25, 36.07], [-7.35, 6.3, 33.92], [-6.89, 8.38, 33.74], [-6.92, 8.43, 31.42], [-7.58, 6.4, 31.72], [-7.34, 6.27, 29.54], [-6.7, 8.36, 29.15], [-3.99, 9.66, 40.35], [-4.6, 7.61, 40.63], [-4.61, 7.61, 38.43], [-3.99, 9.66, 38.23], [-4.0, 9.66, 36.07], [-4.62, 7.62, 36.07], [-4.83, 7.74, 33.97], [-4.28, 9.82, 33.89], [-3.97, 9.76, 31.69], [-4.74, 7.7, 31.73], [-4.56, 7.85, 29.6], [-4.15, 9.86, 29.56], [-0.93, 4.2, 40.35], [-1.55, 2.16, 40.63], [-1.56, 2.15, 38.43], [-0.94, 4.2, 38.23], [-0.95, 4.2, 36.07], [-1.56, 2.16, 36.07], [-1.76, 2.32, 33.97], [-0.92, 4.26, 33.79], [-1.21, 4.34, 31.57], [-1.64, 2.23, 31.75], [-1.81, 2.25, 29.63], [-1.03, 4.18, 29.37], [1.83, 5.57, 40.35], [1.21, 3.52, 40.63], [1.21, 3.52, 38.43], [1.82, 5.56, 38.23], [1.82, 5.57, 36.07], [1.2, 3.52, 36.07], [1.17, 3.65, 33.93], [1.58, 5.75, 33.82], [1.85, 5.59, 31.58], [1.01, 3.63, 31.7], [1.29, 3.63, 29.5], [1.57, 5.71, 29.41], [0.59, 1.47, 40.35], [-6.13, 10.34, 40.63], [-6.14, 10.34, 38.43], [0.59, 1.47, 38.23], [0.58, 1.47, 36.07], [-6.14, 10.35, 36.07], [-6.41, 10.46, 33.93], [0.47, 1.57, 33.83], [0.45, 1.56, 31.48], [-6.12, 10.39, 31.7], [3.69, 5.06, 29.48], [0.47, 1.62, 29.28], [-2.46, 6.93, 40.35], [-3.08, 4.88, 40.63], [-3.08, 4.88, 38.43], [-2.47, 6.93, 38.23], [-2.47, 6.93, 36.07], [-3.09, 4.89, 36.07], [-3.02, 4.92, 33.91], [-2.67, 7.07, 33.83], [-2.52, 6.95, 31.57], [-3.35, 5.02, 31.73], [-3.16, 4.9, 29.52], [-2.64, 7.04, 29.37], [-3.69, 2.84, 40.35], [-0.32, 6.25, 40.63], [-0.32, 6.25, 38.43], [-3.7, 2.83, 38.23], [-3.71, 2.84, 36.07], [-0.33, 6.25, 36.07], [-0.55, 6.35, 33.94], [-3.93, 2.96, 33.81], [-3.74, 2.93, 31.54], [-0.36, 6.32, 31.68], [-0.69, 6.22, 29.5], [-3.94, 2.84, 29.3]], "relaxed_positions_A": [[-2.65, 5.82, 7.62], [-5.8, 8.14, 7.37], [-4.3, 9.46, 8.03], [-1.94, 7.11, 8.28], [-3.06, 8.09, 9.04], [-0.98, 6.58, 9.53], [-4.99, 9.81, 9.98], [-5.16, 5.54, 10.67], [-3.55, 8.45, 11.13], [-6.41, 4.87, 11.46], [-4.26, 6.46, 11.66], [-2.12, 7.72, 12.74], [-4.69, 9.38, 12.76], [-2.82, 5.71, 13.18], [-5.19, 3.27, 13.63], [-6.12, 4.41, 14.35], [-5.17, 7.86, 14.79], [-3.51, 5.86, 15.23], [-4.44, 6.99, 15.95], [-6.81, 4.55, 16.4], [-0.95, 6.34, 16.82], [-3.51, 8.0, 16.84], [-5.41, 3.79, 17.99], [-7.98, 5.45, 18.01], [-2.11, 7.24, 18.42], [-5.19, 10.26, 18.87], [-5.41, 5.93, 19.59], [-4.46, 9.39, 20.03], [-2.81, 7.39, 20.47], [-3.73, 8.52, 21.19], [-1.41, 6.08, 21.64], [-4.94, 7.87, 22.06], [-6.8, 4.07, 22.08], [-9.4, 5.29, 22.99], [-2.59, 7.08, 23.2], [-5.39, 3.35, 23.67], [-3.7, 6.27, 24.05], [-4.74, 7.23, 24.85], [-8.13, 4.78, 24.97], [-5.88, 3.79, 25.89], [-7.35, 4.38, 26.38], [-5.76, 7.39, 26.72], [-4.13, 8.65, 27.17], [-0.98, 6.14, 27.04], [-7.35, 5.82, 7.62], [-0.39, 2.68, 7.37], [1.1, 4.0, 8.03], [-6.64, 7.11, 8.28], [-7.76, 8.09, 9.04], [-5.68, 6.58, 9.53], [0.41, 4.35, 9.98], [-9.86, 5.54, 10.67], [1.86, 2.99, 11.13], [2.99, 4.87, 11.46], [-8.96, 6.46, 11.66], [-6.82, 7.72, 12.74], [0.72, 3.92, 12.76], [-7.52, 5.71, 13.18], [-5.89, 8.73, 13.63], [-6.82, 9.87, 14.35], [0.24, 2.4, 14.79], [-8.21, 5.86, 15.23], [0.96, 1.53, 15.95], [2.59, 4.55, 16.4], [-5.65, 6.34, 16.82], [-8.21, 8.0, 16.84], [-6.12, 9.25, 17.99], [1.42, 5.45, 18.01], [-6.81, 7.24, 18.42], [0.21, 4.8, 18.87], [-0.01, 0.48, 19.59], [0.94, 3.93, 20.03], [-7.51, 7.39, 20.47], [1.67, 3.06, 21.19], [-6.11, 6.08, 21.64], [0.46, 2.41, 22.06], [2.6, 4.07, 22.08], [-0.03, 5.36, 23.29], [-7.22, 6.85, 23.4], [-6.03, 8.77, 23.63], [-8.52, 6.14, 24.06], [0.67, 1.76, 24.87], [1.61, 5.46, 25.34], [-6.86, 8.81, 25.6], [2.38, 4.5, 26.39], [-0.01, 2.02, 26.93], [1.31, 3.67, 27.28], [-7.22, 5.83, 27.14], [2.05, 5.82, 7.62], [-1.1, 8.14, 7.37], [-3.6, 4.0, 8.03], [-1.24, 1.65, 8.28], [-2.35, 2.63, 9.04], [-0.28, 1.12, 9.53], [-4.29, 4.35, 9.98], [-0.46, 5.54, 10.67], [-2.84, 2.99, 11.13], [-1.71, 4.87, 11.46], [0.44, 6.46, 11.66], [-1.42, 2.26, 12.74], [-3.98, 3.92, 12.76], [1.88, 5.71, 13.18], [-0.49, 3.27, 13.63], [-1.42, 4.41, 14.35], [-0.47, 7.86, 14.79], [1.19, 5.86, 15.23], [0.26, 6.99, 15.95], [-2.11, 4.55, 16.4], [-0.24, 0.88, 16.82], [-2.81, 2.54, 16.84], [-0.71, 3.79, 17.99], [-3.28, 5.45, 18.01], [-1.41, 1.78, 18.42], [-4.49, 4.8, 18.87], [-0.71, 5.93, 19.59], [-3.76, 3.93, 20.03], [-2.1, 1.93, 20.47], [-3.03, 3.06, 21.19], [-0.7, 0.62, 21.64], [-4.24, 2.41, 22.06], [-2.1, 4.07, 22.08], [-4.61, 5.28, 23.12], [-1.83, 1.5, 23.29], [-0.69, 3.31, 23.71], [0.93, 6.36, 24.15], [-3.87, 2.16, 24.81], [-2.72, 5.38, 24.99], [-1.13, 3.62, 25.86], [-1.91, 4.98, 26.37], [-4.23, 2.71, 26.86], [-3.18, 4.61, 27.31], [3.47, 5.37, 27.22], [-5.35, 5.7, 40.26], [-5.97, 3.65, 40.54], [-5.97, 3.65, 38.34], [-5.36, 5.69, 38.15], [-5.36, 5.7, 35.98], [-5.98, 3.65, 35.98], [-6.08, 3.75, 33.83], [-5.19, 5.65, 33.7], [-5.47, 5.73, 31.46], [-5.81, 3.57, 31.65], [-6.02, 3.72, 29.58], [-5.27, 5.74, 29.2], [-6.88, 8.43, 40.26], [-7.49, 6.38, 40.54], [-7.5, 6.38, 38.34], [-6.88, 8.42, 38.15], [-6.89, 8.43, 35.98], [-7.51, 6.38, 35.98], [-7.34, 6.27, 33.86], [-6.84, 8.38, 33.66], [-6.94, 8.44, 31.35], [-7.59, 6.43, 31.64], [-7.35, 6.29, 29.44], [-6.68, 8.35, 29.05], [-4.12, 9.79, 40.26], [-4.73, 7.75, 40.54], [-4.74, 7.74, 38.34], [-4.12, 9.79, 38.15], [-4.13, 9.79, 35.98], [-4.74, 7.75, 35.98], [-4.8, 7.71, 33.87], [-4.27, 9.8, 33.8], [-3.95, 9.78, 31.62], [-4.76, 7.75, 31.59], [-4.51, 7.86, 29.49], [-4.17, 9.88, 29.49], [-1.06, 4.33, 40.26], [-1.68, 2.29, 40.54], [-1.68, 2.28, 38.34], [-1.07, 4.33, 38.15], [-1.07, 4.33, 35.98], [-1.69, 2.29, 35.98], [-1.6, 2.21, 33.87], [-0.91, 4.23, 33.74], [-1.21, 4.36, 31.53], [-1.62, 2.26, 31.63], [-1.86, 2.32, 29.5], [-1.04, 4.2, 29.29], [1.7, 5.7, 40.26], [1.08, 3.65, 40.54], [1.08, 3.65, 38.34], [1.69, 5.69, 38.15], [1.69, 5.7, 35.98], [1.07, 3.65, 35.98], [1.25, 3.65, 33.83], [1.53, 5.75, 33.75], [1.84, 5.65, 31.53], [1.0, 3.66, 31.6], [1.3, 3.64, 29.43], [1.56, 5.72, 29.35], [0.46, 1.6, 40.26], [-6.26, 10.48, 40.54], [-6.27, 10.47, 38.34], [0.46, 1.6, 38.15], [0.45, 1.6, 35.98], [-6.27, 10.48, 35.98], [-6.43, 10.51, 33.81], [0.57, 1.57, 33.73], [0.43, 1.58, 31.44], [-6.12, 10.39, 31.61], [3.69, 5.03, 29.41], [0.44, 1.63, 29.23], [-2.59, 7.06, 40.26], [-3.21, 5.02, 40.54], [-3.21, 5.01, 38.34], [-2.6, 7.06, 38.15], [-2.6, 7.06, 35.98], [-3.22, 5.02, 35.98], [-3.04, 4.96, 33.81], [-2.7, 7.12, 33.73], [-2.55, 6.99, 31.5], [-3.37, 5.04, 31.63], [-3.2, 4.94, 29.44], [-2.59, 7.06, 29.27], [-3.82, 2.97, 40.26], [-0.44, 6.38, 40.54], [-0.45, 6.38, 38.34], [-3.83, 2.96, 38.15], [-3.84, 2.97, 35.98], [-0.46, 6.38, 35.98], [-0.65, 6.34, 33.85], [-3.84, 2.93, 33.75], [-3.73, 2.94, 31.48], [-0.37, 6.35, 31.59], [-0.67, 6.21, 29.43], [-3.96, 2.85, 29.19]], "largest_force_eV_per_A": 0.267}, "notes_on_the_results": {"warnings": ["Relaxation hadn't settled in the joined cell (0.27 eV/Å)."]}, "run_times": ["structure search with the learned potential PET-MAD and D3 (228 atoms): 713 s on 16 vCPUs (AMD EPYC).", "r²SCAN+rVV10 potentials and edges of a bulk crystal in our DFT code (11 atoms): 4 s on 16 vCPUs (AMD EPYC).", "HSE06 band edges of a bulk crystal in our DFT code (11 atoms): 17 s on 16 vCPUs (AMD EPYC).", "r²SCAN+rVV10 relaxation of a slab in our DFT code, 4 runs (132 to 228 atoms): 659 to 5,307 s each on 16 vCPUs (AMD EPYC).", "r²SCAN+rVV10 single point of a slab in our DFT code (228 atoms): 2,109 s on 60 vCPUs (Intel Xeon).", "r²SCAN+rVV10 single point of a slab in our DFT code (132 atoms): 575 s on 16 vCPUs (AMD EPYC).", "r²SCAN+rVV10 relaxation of a slab in our DFT code (96 atoms): 361 s on 16 vCPUs (AMD EPYC).", "r²SCAN+rVV10 single point of a slab in our DFT code (96 atoms): 83 s on 16 vCPUs (AMD EPYC)."]}